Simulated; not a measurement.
{"formula": "K3ScGe2O7", "space_group": "P6_3/mmc", "property": "orbital make-up of the electronic states", "method": {"name": "r²SCAN, with Löwdin's projections of the states", "program": "our DFT code", "known_error": "In our tests on 61 crystals, our DFT code and VASP agreed within 0.05 eV on a centre and 1 point on a share nine times in ten, but another choice of orbitals often changes a share by 10 to 60% of itself, and typically moves a centre by 0.1 eV, or by 0.3 for an early metal's d and 0.7 for a metal's p."}, "notes": ["Our DFT code projects the states on free atoms' orbitals, made orthogonal by Löwdin's method, and our own script averages over energy, so counts and shares are approximate.", "A shell's centre is the mean energy of the middle 80% of its filled states, over all its element's atoms, and its marks are the means around their 10% and 90% points. Its count includes its share of the bonds, so a formally empty shell has one too.", "What a shell has below the lowest energy that is counted, as in the 2s bands of N, O and F, is left out, so its count can be short.", "Energies are from the valence-band top, and states are counted down to −12 eV, or −17 for K 3p and Ge 4s. A shell may have gaps between its marks, so its centre is a mean and needn't be a level. Weight in a distant band can pull a mark far out, and the centre too.", "The shares of the highest filled and the lowest empty state are means over any states that are degenerate with them. Those within 0.3 eV can differ, since a flatter band nearby can outweigh that state.", "The d shell of Sc is wide enough to take in part of the neighbours' states, so its weight in the filled states can be too high.", "The remaining notes are on the crystal's structure and ground state.", "The gap in r²SCAN is typically 20 to 30% too narrow, by our tests."], "caution": "Some of these results are doubtful; see the notes after them.", "structure": {"cell": {"a": 5.767, "c": 14.32}, "sites": [["K", "2b", 0, 0, 0.25], ["K", "4f", "1/3", "2/3", 0.5879], ["Sc", "2a", 0, 0, 0], ["Ge", "4f", "1/3", "2/3", 0.1263], ["O", "2c", "1/3", "2/3", 0.25], ["O", "12k", 0.1676, 0.3352, 0.0897]], "relaxed_in": "r²SCAN", "starting_structure": "a guess, made by putting other elements into another crystal's structure, and relaxing or resizing it with learned potentials"}, "values": {"filled_shells": {"K 3p": {"electrons_per_atom": 6.0, "centre_eV": -11.94, "lower_mark_eV": -12.2, "upper_mark_eV": -11.7}, "Sc 3d": {"electrons_per_atom": 1.2, "centre_eV": -2.52, "lower_mark_eV": -4.9, "upper_mark_eV": -1.2}, "Ge 4s": {"electrons_per_atom": 0.5, "centre_eV": -6.86, "lower_mark_eV": -8.0, "upper_mark_eV": -5.3}, "Ge 4p": {"electrons_per_atom": 1.0, "centre_eV": -3.67, "lower_mark_eV": -5.5, "upper_mark_eV": -1.7}, "O 2p": {"electrons_per_atom": 5.1, "centre_eV": -1.87, "lower_mark_eV": -4.8, "upper_mark_eV": -0.4}}, "shares_within_0.3_eV_of_the_valence_band_top_percent": {"O 2p": 98, "the rest": 2}, "shares_within_0.3_eV_of_the_conduction_band_bottom_percent": {"O 2p": 6, "Ge 4p": 2, "Ge 4s": 2, "Sc 3d": 1, "the rest": 88}, "shares_of_the_highest_filled_state_percent": {"O 2p": 99, "the rest": 1}, "shares_of_the_lowest_empty_state_percent": {"O 2p": 4, "Ge 4p": 2, "Ge 4s": 2, "Sc 3d": 1, "the rest": 91}}, "ground_state": {"method": "r²SCAN", "program": "our DFT code", "energy_above_hull_meV_per_atom": 0, "magnetic_order": "none"}, "notes_on_the_results": {"notes": ["The highest energy at which K 3p holds most of the states is −11.65 eV, and the next band begins 3.50 eV above that.", "The rest of the states lies in shells that aren't named, such as most elements' outer s, or in no orbital, as between the atoms. At the conduction-band bottom it is so large that the named shells are a poor description. Most metals' empty p shells aren't projected on, so their neighbours' counts and shares take in part of that weight."]}, "run_times": {"this_property": ["Our DFT code, r²SCAN single point with density of states (26 atoms, 75 k-points, 484-point k-mesh for the density of states): 39 s on 16 vCPUs (Intel Xeon)."]}}